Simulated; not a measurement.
{"material": "F-43m YNiSb(110) on F-43m GaN(110)", "family": "junctions of semiconductors and insulators", "design": {"substrate": "GaN F-43m", "film": "YNiSb", "fit": 1}, "method": "One abrupt interface between two stoichiometric slabs in vacuum, at 0 K, with the film strained to the substrate. Each crystal was relaxed beforehand in r²SCAN+rVV10 in VASP. The learned potential PET-MAD ranked its faces and endings, and with D3 chose the arrangement, and but for a ferromagnet set the film's thinning and inner displacements and each slab's far face, which DFT holds as they are. r²SCAN+rVV10 in our DFT code (PAW, 480 eV, dipole correction) relaxed up to 6 Å on each side of the interface, and the same atoms of each slab alone, for up to three pairs of endings. The values are those of the pair with the highest work of separation less what its two cuts cost in the potential. Band edges are those of the unstrained bulk crystals in HSE06, plus any spin–orbit shift from r²SCAN in VASP, lined up by the atoms' potentials in each slab's middle, and followed to the interface along any field there.", "check_against_measurements": {"summary": "The valence offsets were compared with published measurements on 103 pairs, whatever face was measured, and the conduction offsets on 40, many of them derived from measured gaps. They were 0.91 and 0.93 eV off (root mean square). Half of the valence offsets were within 0.38 eV, but 19 missed by over 1 eV, and the worst by 3.9 eV. Sorted afterwards, those with a face that is said to be made neutral by a partly filled plane, or with a warning of a field, did no better than predicting no change, and those with a gap of over 6 eV were about 1.2 eV off. The work and the dipole are unchecked. About a fifth of the library was added after this comparison: most of its magnets, ordered alloys and semimetals, every crystal of over 24 atoms, and those with Pr, Nd or a noble gas.", "properties": {"valence offset": {"bar": "missed, with a mean error in a change of 0.92 eV, against a bar of 0.35 and 1.76 for predicting no change", "least_change_taken_as_resolved": "0.95 eV"}, "conduction offset": {"bar": "missed, with a mean error in a change of 0.70 eV, against a bar of 0.35 and 1.42 for predicting no change", "least_change_taken_as_resolved": "0.95 eV"}}}, "known_limit": "Our DFT code often warns that a k-mesh, which is shifted off Γ, lacks the crystal's symmetry. For 107 bulk crystals with that warning, the HSE06 gaps were within 0.1 eV of VASP's. Its effect on the slabs is untested.", "warnings": ["Nothing tests whether the two crystals would react, or whether this interface could be grown. Other faces, endings or oxygen contents can give very different values."], "substrate": {"formula": "GaN", "space_group": "F-43m", "lattice_lengths_A": [4.497, 4.497, 4.497], "face": "(110)", "cells_in_the_ending": 1, "outer_planes_before_relaxing": "GaN, GaN at 1.6 Å", "hse06_gap_eV": 3.0, "spin_orbit_coupling_included": true, "bare_ionisation_energy_eV": 6.67, "bare_electron_affinity_eV": 3.66}, "film": {"formula": "YNiSb", "space_group": "F-43m", "lattice_lengths_A": [6.312, 6.312, 6.312], "face": "(110)", "cells_in_the_ending": 1, "outer_planes_before_relaxing": "YNiSb, YNiSb at 2.2 Å", "hse06_gap_eV": 0.4, "spin_orbit_coupling_included": true, "bare_ionisation_energy_eV": 3.82, "bare_electron_affinity_eV": 3.42}, "fit": "1 cell of YNiSb(110) on 2 of GaN(110), with [1-10] along [001], in 28.6 Å² and 78 atoms; the film is strained by +0.8% and +0.8% in the plane and −0.4% along its normal", "values": {"valence_offset_eV": 2.0, "conduction_offset_eV": -0.61, "work_of_separation_J_per_m2": 1.98, "shortest_distance_across_A": 2.06, "interface_dipole_eV": -0.85, "alignment": "straddling (type I), with the lower conduction edge in YNiSb and the higher valence edge in YNiSb"}, "standard_errors": {}, "definitions": {"valence_offset_eV": "The film's valence edge less the substrate's.", "conduction_offset_eV": "The film's conduction edge less the substrate's.", "work_of_separation_J_per_m2": "The energy to part the interface into two relaxed slabs, with the film still strained.", "shortest_distance_across_A": "The shortest distance between an atom of the substrate and one of the film.", "interface_dipole_eV": "How far joining raises the film's levels against the substrate's, from where a common vacuum level puts them."}, "search": ["the learned potential PET-MAD, with D3's dispersion, relaxed 32 placings, and has a work of separation of 1.97 J/m² for this one", "GaN ends, before relaxing and in one cell of its face, in GaN, GaN at 1.6 Å", "YNiSb ends, before relaxing and in one cell of its face, in YNiSb, YNiSb at 2.2 Å"], "other_endings": [], "bonding": "shortest distance across 2.06 Å (Ni–N, the film's atom first); contacts within 1.17 times their covalent radii and 0.7 Å of both atoms' shortest: Ni–N 3.5 per nm² at 2.06 Å, Y–N 3.5 per nm² at 2.34 Å, Ni–Ga 7.0 per nm² at 2.45–2.71 Å, Sb–Ga 3.5 per nm² at 2.82 Å, Y–Ga 3.5 per nm² at 2.96 Å", "structure": {"cell_A": [[0.0, 4.497, 0.0], [-6.359, 0.0, 0.0], [0.0, 0.0, 53.76]], "symbols": "Ga N Ga N Ga N Ga N Ga N Ga N Ga N Ga N Ga N Ga N Ga N Ga N Ga N Ga N Ga N Ga N Ga N Ga N Ga N Ga N Ga N Ga N Ga N Ga N Y Ni Sb Y Ni Sb Y Ni Sb Y Ni Sb Y Ni Sb Y Ni Sb Y Ni Sb Y Ni Sb Y Ni Sb Y Ni Sb", "substrate_atoms": 48, "positions_from_the_learned_potential_A": [[-1.59, 2.47, 7.35], [-6.36, 3.36, 7.13], [-3.18, 0.02, 8.68], [-1.59, 1.12, 8.72], [-1.59, 2.26, 10.33], [-3.18, 3.38, 10.31], [-3.18, 0.0, 11.9], [-1.59, 1.12, 11.9], [-1.59, 2.25, 13.49], [-3.18, 3.37, 13.49], [-0.0, 0.0, 15.08], [-1.59, 1.12, 15.08], [-1.59, 2.25, 16.67], [-0.0, 3.37, 16.67], [-3.18, 0.0, 18.26], [-1.59, 1.12, 18.26], [-1.59, 2.25, 19.83], [-3.18, 3.37, 19.84], [-3.18, 0.01, 21.4], [-1.59, 1.12, 21.42], [-1.56, 2.24, 23.0], [-3.17, 3.33, 22.99], [-3.21, 0.08, 24.42], [-1.63, 1.14, 24.61], [-4.77, 2.47, 7.35], [-3.18, 3.36, 7.13], [-6.36, 0.02, 8.68], [-4.77, 1.12, 8.72], [-4.77, 2.26, 10.33], [-6.36, 3.38, 10.31], [0.0, 0.0, 11.9], [-4.77, 1.12, 11.9], [-4.77, 2.25, 13.49], [0.0, 3.37, 13.49], [-3.18, 0.0, 15.08], [-4.77, 1.12, 15.08], [-4.77, 2.25, 16.67], [-3.18, 3.37, 16.67], [0.0, 0.0, 18.26], [-4.77, 1.12, 18.26], [-4.77, 2.25, 19.84], [-6.36, 3.37, 19.85], [-6.36, 0.0, 21.42], [-4.77, 1.13, 21.44], [-4.8, 2.27, 23.03], [-0.02, 3.39, 23.03], [-0.05, 0.05, 24.62], [-4.78, 1.09, 24.54], [-6.1, 0.5, 46.58], [-1.42, 2.75, 46.39], [-2.89, 0.5, 46.63], [-2.96, 2.75, 44.34], [-4.56, 0.5, 44.35], [-6.12, 2.75, 44.36], [-6.14, 0.5, 42.13], [-1.36, 2.75, 42.13], [-2.95, 0.5, 42.12], [-2.96, 2.75, 39.9], [-4.54, 0.5, 39.9], [-6.13, 2.75, 39.9], [-6.14, 0.5, 37.68], [-1.36, 2.75, 37.68], [-2.95, 0.5, 37.68], [-2.96, 2.75, 35.46], [-4.54, 0.5, 35.46], [-6.13, 2.75, 35.46], [-6.14, 0.5, 33.23], [-1.36, 2.75, 33.23], [-2.95, 0.5, 33.23], [-2.97, 2.74, 31.0], [-4.52, 0.5, 31.03], [-6.15, 2.76, 31.05], [-6.14, 0.54, 28.87], [-1.36, 2.77, 28.82], [-2.94, 0.44, 28.72], [-2.59, 2.39, 26.34], [-4.5, 0.51, 26.48], [-5.9, 2.81, 26.82]], "relaxed_positions_A": [[-1.59, 2.47, 7.35], [-6.36, 3.36, 7.13], [-3.18, 0.02, 8.68], [-1.59, 1.12, 8.72], [-1.59, 2.26, 10.33], [-3.18, 3.38, 10.31], [-3.18, 0.0, 11.9], [-1.59, 1.12, 11.9], [-1.59, 2.25, 13.49], [-3.18, 3.37, 13.49], [0.0, 0.0, 15.08], [-1.59, 1.12, 15.08], [-1.59, 2.25, 16.67], [0.0, 3.37, 16.67], [-3.18, 0.0, 18.26], [-1.59, 1.12, 18.26], [-1.59, 2.25, 19.84], [-3.18, 3.37, 19.84], [-3.19, 0.01, 21.42], [-1.59, 1.12, 21.42], [-1.57, 2.24, 23.01], [-3.18, 3.33, 23.0], [-3.21, 0.06, 24.47], [-1.62, 1.14, 24.6], [-4.77, 2.47, 7.35], [-3.18, 3.36, 7.13], [-6.36, 0.02, 8.68], [-4.77, 1.12, 8.72], [-4.77, 2.26, 10.33], [-6.36, 3.38, 10.31], [0.0, 0.0, 11.9], [-4.77, 1.12, 11.9], [-4.77, 2.25, 13.49], [0.0, 3.37, 13.49], [-3.18, 0.0, 15.08], [-4.77, 1.12, 15.08], [-4.77, 2.25, 16.67], [-3.18, 3.37, 16.67], [0.0, 0.0, 18.26], [-4.77, 1.12, 18.26], [-4.77, 2.25, 19.85], [-6.36, 3.37, 19.84], [-6.36, 0.0, 21.43], [-4.77, 1.13, 21.44], [-4.8, 2.26, 23.04], [-0.02, 3.38, 23.02], [-0.04, 0.03, 24.63], [-4.78, 1.08, 24.53], [-6.08, 0.51, 46.61], [-1.4, 2.75, 46.42], [-2.87, 0.5, 46.67], [-2.95, 2.75, 44.38], [-4.54, 0.5, 44.38], [-6.1, 2.75, 44.4], [-6.12, 0.51, 42.16], [-1.34, 2.75, 42.16], [-2.93, 0.51, 42.16], [-2.94, 2.75, 39.94], [-4.52, 0.51, 39.94], [-6.11, 2.75, 39.94], [-6.12, 0.51, 37.72], [-1.34, 2.75, 37.72], [-2.93, 0.51, 37.72], [-2.94, 2.75, 35.49], [-4.52, 0.51, 35.49], [-6.11, 2.75, 35.49], [-6.12, 0.51, 33.27], [-1.34, 2.75, 33.27], [-2.93, 0.51, 33.27], [-2.95, 2.74, 31.03], [-4.51, 0.49, 31.05], [-6.13, 2.77, 31.08], [-6.12, 0.55, 28.9], [-1.37, 2.76, 28.84], [-2.93, 0.45, 28.75], [-2.57, 2.36, 26.35], [-4.5, 0.54, 26.5], [-5.91, 2.83, 26.83]], "largest_force_eV_per_A": 0.05}, "run_times": ["structure search with the learned potential PET-MAD and D3 (78 atoms): 133 s on 16 vCPUs (AMD EPYC).", "r²SCAN+rVV10 potentials and edges of a bulk crystal in our DFT code, 2 runs (2 to 3 atoms): 6 to 7 s each on 16 vCPUs (AMD EPYC, Intel Xeon).", "HSE06 band edges of a bulk crystal in our DFT code, 2 runs (2 to 3 atoms): 4 to 7 s each on 16 vCPUs (AMD EPYC).", "r²SCAN+rVV10 relaxation of a slab in our DFT code, 3 runs (30 to 78 atoms): 35 to 285 s each on 16 vCPUs (AMD EPYC, Intel Xeon).", "r²SCAN+rVV10 single point of a slab in our DFT code, 3 runs (30 to 78 atoms): 20 to 99 s each on 16 vCPUs (AMD EPYC, Intel Xeon)."]}